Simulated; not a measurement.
{"formula": "Ti4In3", "space_group": "P6/mmm", "property": "Bader charges", "method": {"name": "r²SCAN, with Bader's analysis of the density", "program": "our DFT code", "known_error": "In our tests on over 100 crystals, our DFT code's and VASP's mean charges of an element differed by 0.01 e in the median, and by about 0.3 e at most, in perchlorates, where our DFT code's match a calculation with all the electrons."}, "notes": ["Sites are numbered by element in the order of the structure's list, and are given only where an element's atoms differ by 0.05 e or more.", "A Bader charge is not an oxidation state: in a salt it's usually smaller, and in an alloy it also counts how the atoms share the space.", "Our own script averages the atoms' charges, and gives any maximum of the density on a bond between two like atoms of a non-metal or metalloid to those atoms.", "Electrons between the atoms, as in an electride, count as an atom's unless the density has a maximum there."], "caution": "The crystal's structure or ground state is in some doubt; see the notes after the results.", "structure": {"cell": {"a": 5.529, "c": 5.047}, "sites": [["Ti", "2c", "1/3", "2/3", 0], ["Ti", "2e", 0, 0, 0.2273], ["In", "3g", 0.5, 0, 0.5]], "relaxed_in": "r²SCAN", "starting_structure": "a guess, made by putting other elements into a known structure and scaling its cell"}, "values": {"mean_charges_e": {"Ti": 0.68, "In": -0.91}, "charges_of_unlike_sites_e": {"Ti1": 0.94, "Ti2": 0.42}, "mean_basin_volumes_Å3": {"Ti": 15.7, "In": 23.6}}, "ground_state": {"method": "r²SCAN", "program": "our DFT code", "energy_above_hull_meV_per_atom": 170, "magnetic_order": "antiferromagnetic", "kind_of_order_is_decided_in_this_method": false}, "notes_on_the_results": {"notes": ["The remaining notes are on the crystal's structure and ground state.", "The magnetic order is undecided, since the lowest states are too close to rank with confidence. Only some starts reach its moments, and DFT often gives such a metal moments that the real one lacks, so this one's may not be real."]}, "run_times": {"this_property": ["Our DFT code, r²SCAN single point with Bader charges (7 atoms, 810 k-points, spin-polarised): 1.7 min on 4 vCPUs (AMD EPYC)."]}}